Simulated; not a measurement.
{"series": "Local modes of N_O–v_In in crystalline InGaZnO₄, with Ga and Zn ordered in rows, by charge", "what_changes": "the charge", "about": "These values are gathered from the members' own records, and the series may have further members that aren't given here. A pair of members is compared in the methods that have both. The methods disagree on it if two put it in opposite orders, each by more than any stated margin, and it's otherwise too close to tell if one is within that margin. Signs are counted likewise. A percentage is null where the mean size is within the margin. Agreement between methods doesn't show that they're right.", "quantities": [{"quantity": "the harmonic wavenumber of the highest local vibrational mode of the defect's light atoms and their neighbours, in cm⁻¹", "methods_and_checks": ["Plane-wave PAW DFT in VASP, by finite displacements, in cells of 64 to 224 sites. Each method relaxes the defect itself, on one fixed lattice. A mode counts as local only outside the host's phonon bands, so a defect with none may still vibrate faster than one whose mode lies in a gap between them. Another method's value is for the mode that is highest in r²SCAN, though it may not be that method's own highest. It's r²SCAN's value times their ratio, which may be from a smaller cell or fewer k-points. A small v is a vacancy. For modes of heavier atoms, r²SCAN passed a check against 45 measured lines in semiconductors, with none in an oxide. It found no mode for one. Its harmonic values of the rest were 2.0% off on average and 9% at worst, and its changes between defects in one host were 8% off, with the right sign in 269 of the 270 that were over 3%. HSE06 was about 2% off, and PBEsol and RPBE 3 to 4% too low."], "members": [{"member": "+1", "note": "In r²SCAN it lies 45% above the host's phonon bands. The light atom with the largest share is N (62%), which is nearest to O at 1.38 Å and O at 1.39 Å.", "r²SCAN": 1008.0, "HSE06": 1079.0, "PBEsol": 991.0, "RPBE": 970.0}, {"member": "+2", "note": "In r²SCAN it lies 83% above the host's phonon bands. The light atom with the largest share is N (53%), which is nearest to O at 1.26 Å and O at 1.27 Å.", "r²SCAN": 1276.0, "HSE06": 1382.0, "PBEsol": 1247.0, "RPBE": 1215.0}, {"member": "+4", "note": "In r²SCAN it lies 114% above the host's phonon bands. The light atom with the largest share is N (71%), which is nearest to O at 1.22 Å and O at 1.24 Å. Its form may be metastable in r²SCAN. Its name may not fit its structure.", "r²SCAN": 1494.0, "HSE06": 1581.0, "PBEsol": 1485.0, "RPBE": 1452.0}], "agreement": {"margin": 10.0, "all methods": {"on_each_member's_sign": {"agree": 3, "disagree": 0}, "on_each_pair's_order": {"agree": 3, "disagree": 0}}, "HSE06 against r²SCAN": {"on_each_member's_sign": {"agree": 3, "disagree": 0}, "on_each_pair's_order": {"agree": 3, "disagree": 0}, "mean_difference": 88.0, "mean_absolute_difference_as_percent_of_the_mean_size": 7.0, "mean_absolute_difference_in_changes_between_members_as_percent_of_their_mean_size": 7.2}, "PBEsol against r²SCAN": {"on_each_member's_sign": {"agree": 3, "disagree": 0}, "on_each_pair's_order": {"agree": 3, "disagree": 0}, "mean_difference": -18.3, "mean_absolute_difference_as_percent_of_the_mean_size": 1.5, "mean_absolute_difference_in_changes_between_members_as_percent_of_their_mean_size": 4.1}, "RPBE against r²SCAN": {"on_each_member's_sign": {"agree": 3, "disagree": 0}, "on_each_pair's_order": {"agree": 3, "disagree": 0}, "mean_difference": -47.0, "mean_absolute_difference_as_percent_of_the_mean_size": 3.7, "mean_absolute_difference_in_changes_between_members_as_percent_of_their_mean_size": 4.7}}}]}